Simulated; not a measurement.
{"formula": "RaAg2O4", "space_group": "I4_1/a", "property": "effective masses", "method": {"name": "r²SCAN without spin–orbit coupling or phonons, as the bare bands' conductivity masses, averaged over each edge's carriers at 300 K", "program": "The DFT code and BoltzTraP2 26.3.1"}, "notes": ["A carrier's mass is the harmonic mean over directions.", "The distance to the next band is the least at one k-point, among the states within 0.1 eV of the edge.", "Spin–orbit coupling on its heavy atoms can change the masses markedly.", "Coordinates of k are in the reciprocal axes of the conventional cell.", "The remaining notes are on the crystal's structure and ground state.", "Nearly all the compounds of Ra from which the hull is built are copies of like elements' compounds, so a missing competing phase is likelier than usual.", "In our tests on oxides and fluorides of Cu or Ag that is beyond divalent, the gap in r²SCAN was typically 45 to 65% narrower than HSE06's, which may itself be too wide."], "caution": "Some of these results are doubtful; see the notes after them.", "values": {"electron_mass_mₑ": 15, "electron_masses_by_direction_mₑ": {"in the ab plane": 30, "along c": 7.6}, "electron_density_of_states_mass_mₑ": 28, "effective_density_of_conduction_states_at_300_K_per_cm3": 3.7e+21, "conduction_bottom_at": "near k = (0.36, 0.18, 0.52)", "distance_to_the_next_conduction_band_eV": 0.0, "hole_mass_mₑ": 5.5, "hole_masses_by_direction_mₑ": {"in the ab plane": 5.7, "along c": 5.2}, "hole_density_of_states_mass_mₑ": 12, "effective_density_of_valence_states_at_300_K_per_cm3": 1.1e+21, "valence_top_at": "Γ", "distance_to_the_next_valence_band_eV": 0.0}, "structure": {"origin_choice": 2, "cell": {"a": 6.552, "c": 10.309}, "sites": [["Ag", "8c", 0, 0, 0], ["Ra", "4b", 0, 0.25, 0.625], ["O", "16f", 0.1424, 0.0087, 0.8281]], "relaxed_in": "r²SCAN", "starting_structure": "a guess, made by putting other elements into another crystal's structure, with its cell estimated from like compounds, by learned potentials and a fit to DFT's volumes"}, "ground_state": {"method": "r²SCAN", "program": "dft", "energy_above_hull_meV_per_atom": 0, "magnetic_order": "none"}, "notes_on_the_results": {"notes": ["Two bands meet at the valence top, to within 5 meV.", "HSE06 puts the conduction bottom near k = (0, 0, 0.5), so the electrons' masses may differ from these.", "HSE06 puts the valence top near k = (0.49, 0.29, 0), so the holes' masses may differ from these.", "The gap of these bands, 1.27 eV, is well under HSE06's with spin–orbit coupling, 2.31, so their edges may be other states than the real ones, or have other shapes."], "on_the_method": {"known_error": "We have no test on bands as narrow as its electrons' and holes', whose masses depend strongly on the functional, and whose real carriers often hop as small polarons."}}, "run_times": {"this_property": ["r²SCAN single point with band energies, 2 runs (14 atoms, 4×4×4 k-mesh): 13 s (bands at 1 k-point) and 32 s (bands at 39 k-points) on 4 vCPUs (Intel Xeon).", "r²SCAN single point with band energies, 5 runs (14 atoms, 4×4×4 k-mesh): from 10 s (bands at 91 k-points) to 35 s (bands at 320 k-points) on 16 vCPUs (Intel Xeon), summing to 2.2 min.", "BoltzTraP2, band interpolation and Boltzmann transport (14 atoms, 6 bands, 633 irreducible k-points): 19 s on 4 vCPUs (Intel Xeon).", "Together these used 39 vCPU-minutes."]}}